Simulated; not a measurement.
{"property": "energy of slip along a plane", "host": "ZnO", "host_structure": "wurtzite", "slip": "slip by 1/3[-1 2 -1 0] on (1 0 -1 0)", "condition": "10×10²⁰ free holes per cm³", "series": ["The slip by 1/3[-1 2 -1 0] on (1 0 -1 0) in wurtzite ZnO, by free carriers"], "definition": "It's the generalised stacking-fault energy: the excess over the perfect crystal, for each unit of area, as the crystal above a plane slips on that below. Its highest value is the unstable fault energy, and isn't a dislocation's Peierls barrier. On the straight path the atoms and the cell relax only along the normal. Its second half mirrors its first. No atom relaxes along the vector, and the plane keeps its smallest cell, so a lower route may exist. Where the plane has unlike gaps between its layers of atoms, the curve is for one of them, which the structure shows. The carriers have a uniform background of opposite charge in place of dopants, in the neutral crystal's lattice. The smearing weakens their binding, and a deep level can draw only on the carriers of this short cell.", "method": "r²SCAN, with plane waves and PAW, in a leaning periodic cell of 32 atoms with no vacuum, and one slip plane in its 22 Å. The learned potential PET-MAD mapped 121 shifts, up to 1.1 Å to either side of the straight path, in the unstrained neutral crystal. It found no route over 4% lower, and r²SCAN's top fell by under 2% when it was shaken and freed sideways. The plane waves faded out smoothly about a cutoff of 540 eV, with Gaussian smearing of 0.1 eV, and energies are taken to zero width. It was relaxed on 11×7×1 (generalised) k-points, and its energy is on 25×16×2 (generalised). The DFT code's search for lower electronic states ran on each final structure, and included magnetic ones. HSE06, PBEsol and LDA repeated the highest points as single points on r²SCAN's structures, at 510, 510 and 510 eV. The structures were scaled by 0.999 for PBEsol and 0.986 for LDA, which brings the pure host to that functional's own volume. HSE06 took the coarser mesh, and its energies add r²SCAN's change from that to the finer one. There is no spin–orbit coupling, and no vibration or temperature. Neighbours are listed out to 2.40 Å, or to 1.22 times the nearest one's distance if that is more.", "known_errors": "The energy of slip hasn't been checked against measurements. Cells half as long again moved six curves' tops by 0.3% on average. A search on a wider grid, with about four times the points, found no lower unbroken path for any of 20 curves drawn at random. The effect of strain or of carriers hasn't been checked against measurements.", "geometry_r2SCAN": {"vector_in_the_printed_cells_ang": [-3.236, 0.0, 0.0], "its_length_ang": 3.236, "gap_between_the_atomic_planes_ang": 1.868}, "straight_path": {"highest_energy_mJ_per_m2": {"r2SCAN": 1154, "HSE06": 1209, "PBEsol": 1100, "LDA": 1168}, "agreement": "The methods agree on the sign. They span 109, or 9% of their mean size.", "its_share_of_the_vector": 0.5, "steepest_slope_r2SCAN_GPa": 12.08, "curve_r2SCAN": {"share_of_the_vector": [0.083, 0.167, 0.25, 0.333, 0.417, 0.5], "energy_mJ_per_m2": [48.7, 198, 448, 766, 1045, 1154], "restoring_stress_GPa": [3.64, 7.46, 10.94, 11.94, 7.82, 0.0], "expansion_along_the_normal_ang": [0.0, -0.01, -0.01, 0.0, 0.03, 0.05], "shortest_distance_across_the_plane_ang": ["Zn–O 1.98", "O–Zn 2.00", "Zn–O 2.06", "Zn–O 2.16", "Zn–O 2.32", "O–Zn 2.50"]}, "at_the_highest_point_r2SCAN": {"on_the_coarser_mesh_mJ_per_m2": 1155, "nearest_inequivalent_atoms": [{"element": "Zn", "height_ang": -0.97, "neighbours_ang": "1 O at 1.980, 2 O at 1.991", "bader_charge_e": 1.3}, {"element": "O", "height_ang": -0.9, "neighbours_ang": "1 Zn at 1.980, 2 Zn at 2.007", "bader_charge_e": -1.27}, {"element": "O", "height_ang": 0.83, "neighbours_ang": "1 Zn at 1.980, 2 Zn at 2.007", "bader_charge_e": -1.27}, {"element": "Zn", "height_ang": 0.9, "neighbours_ang": "1 O at 1.980, 2 O at 1.991", "bader_charge_e": 1.3}, {"element": "Zn", "height_ang": 1.84, "neighbours_ang": "1 O at 1.973, 1 O at 1.979, 2 O at 2.007", "bader_charge_e": 1.28}, {"element": "O", "height_ang": 1.88, "neighbours_ang": "1 Zn at 1.959, 1 Zn at 1.979, 2 Zn at 1.991", "bader_charge_e": -1.26}], "cell_ang": [[3.236, 0.0, 0.0], [0.0, 5.212, 0.0], [-1.618, 0.0, 22.464]], "atoms_ang": ["Zn 0.000 0.007 0.915", "O 0.000 3.240 0.906", "Zn 1.618 2.613 1.839", "O 1.618 0.634 1.849", "Zn 1.618 0.007 3.719", "O 1.618 3.240 3.706", "Zn 0.000 2.613 4.639", "O 0.000 0.634 4.653", "Zn 0.000 0.007 6.526", "O 0.000 3.240 6.503", "Zn 1.618 2.613 7.439", "O 1.618 0.634 7.462", "Zn 1.618 0.007 9.333", "O 1.618 3.240 9.295", "Zn 0.000 2.613 10.272", "O 0.000 0.634 10.342", "Zn 1.618 0.007 12.145", "O 1.618 3.240 12.075", "Zn 0.000 2.613 13.084", "O 0.000 0.634 13.122", "Zn 0.000 0.007 14.978", "O 0.000 3.240 14.955", "Zn 1.618 2.613 15.891", "O 1.618 0.634 15.914", "Zn 1.618 0.007 17.778", "O 1.618 3.240 17.764", "Zn 0.000 2.613 18.698", "O 0.000 0.634 18.711", "Zn 0.000 0.007 20.578", "O 0.000 3.240 20.568", "Zn 1.618 2.613 21.502", "O 1.618 0.634 21.511"]}}, "perfect_crystal_r2SCAN": {"space_group": "P6_3mc (186)", "unstrained_cell_to_which_the_indices_refer": {"a_ang": 3.236, "b_ang": 3.236, "c_ang": 5.212, "alpha": 90.0, "beta": 90.0, "gamma": 120.0}, "bulk_modulus_at_fixed_shape_and_sites_GPa": 150, "unstrained_gap_eV": 1.26, "atoms": [{"element": "Zn", "neighbours_ang": "3 O at 1.970, 1 O at 1.979", "bader_charge_e": 1.3}, {"element": "O", "neighbours_ang": "3 Zn at 1.970, 1 Zn at 1.979", "bader_charge_e": -1.28}]}, "notes_on_the_results": {"doubts": ["In HSE06 the DFT code warned of excitonic_instability. That is a numerical caution on a cell with little or no gap, and not a finding."]}, "run_times": ["r²SCAN relaxation of the perfect crystal, in the DFT code (4 atoms): 13 s on 8 vCPUs (AMD EPYC).", "a search of paths of slip on the learned potential PET-MAD (20 atoms): 27 s on 16 vCPUs (AMD EPYC).", "r²SCAN single points of the perfect crystal, in the DFT code (32 atoms): 351 s on 8 vCPUs (AMD EPYC).", "r²SCAN relaxations and single points along a slip, in the DFT code, 7 runs (32 atoms): 360 to 777 s each on 16 vCPUs (AMD EPYC 9755, Intel Xeon, Intel Xeon 6975P-C).", "HSE06 single points on r²SCAN's structures, in the DFT code (32 atoms): 1,297 s on 16 vCPUs (Intel Xeon).", "PBEsol search for the perfect crystal's volume, in the DFT code (4 atoms): 4 s on 8 vCPUs (AMD EPYC).", "PBEsol single points on r²SCAN's structures, in the DFT code (32 atoms): 637 s on 16 vCPUs (Intel Xeon).", "LDA search for the perfect crystal's volume, in the DFT code (4 atoms): 6 s on 8 vCPUs (AMD EPYC).", "LDA single points on r²SCAN's structures, in the DFT code (32 atoms): 286 s on 16 vCPUs (Intel Xeon)."]}